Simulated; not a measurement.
{"subject": "Diffusion of C along the Σ3 (111)[1-10] symmetric tilt boundary of Cu (fcc)", "series": ["Solutes and the host's own atoms diffusing along the Σ3 (111)[1-10] symmetric tilt boundary of Cu (fcc), in which the moving element changes", "Diffusion of C along grain boundaries of Cu (fcc), in which the boundary changes", "Diffusion of C along the Σ3 (111)[1-10] symmetric tilt boundary of metals, in which the host changes"], "method": "Plane-wave PAW r²SCAN, at a cutoff of 450 eV, with no spin–orbit coupling, zero-point energy, tunnelling or entropy. The periodic cell has 144 sites and one defect, 8.8 Å from its images. Its size is fixed, as are the atoms at its second boundary, 12.4 Å away. The perfect crystal's cell has 108 sites, and meshes that are about as dense. A learned potential proposed the defect's forms and the hops between them, some of several atoms at once, within about 4.5 Å of the boundary. An optimiser of ours then relaxed on r²SCAN's forces the forms that might be lowest, and the forms and saddles of the lowest routes, aiming at 0.03 eV/Å, on 6 k-points and with a Gaussian smearing of 0.25 eV. Those runs had no spin. Hops in which atoms pass from site to site in a ring round the cell were left out. Each relaxed hop was traced from end to end, in steps that move no atom by more than about 1 Å, so a short one may have no points but its ends and its top. No frequencies were calculated. Each energy is a single point on 35 k-points, with a search for lower electronic states, extrapolated from a smearing of 0.15 eV. There the program solves a few k-points and interpolates to the rest, and the search's trials take a coarser mesh. The other methods are such single points on r²SCAN's deciding structures, on 35 k-points, scaled to their own volume of Cu: PBEsol (390 eV, lengths × 0.9964) and RPBE (390 eV, lengths × 1.0269). Lengths, charges and moments are r²SCAN's. A route is a chain of hops that carries C on without end, at least partly along the named direction, and its migration barrier is its highest point over that defect's lowest form. Each activation energy counts from the lowest state in its own cell, so where the boundary binds the mover it can have a higher one than the crystal and still carry more. An activation energy adds the cost of forming that defect from the lowest state of C in the same cell, with the host's atoms taken from or given to the perfect crystal. C was made to travel only as an interstitial.", "known_errors": "In random cases without a gap, a second search, twice as hard and on another potential, changed the easiest direction's value by 0.03 eV on average (2% of the mean value), and by over 0.1 eV in 4 of 32, and the other direction's by 0.02 eV on average (1% of the mean value), and by over 0.1 eV in 3 of 32. In tests, mostly of metals' grain boundaries, a new search in a cell of about twice the area changed the easiest direction's value by 0.15 eV on average (8% of the mean value), and by over 0.1 eV in 7 of 12, and the other direction's by 0.13 eV on average (6% of the mean value), and by over 0.1 eV in 3 of 11. One ordered boundary or interface at 0 K isn't a real one, which is more disordered and has many routes.", "lab_check": "This sort missed its lab check, of activation energies in metals. Differences between guests in one metal were off by 0.41 eV, or 148% of their measured size. Differences between metals' self-diffusion were off by 0.50 eV, or 54% of their measured size. Most guests' measurements are of the triple product, which includes segregation, and were compared with the route's top over the guest in the perfect crystal. The median of three of our higher-energy boundaries stood for a polycrystal. Each was taken in its easiest direction, though a real polycrystal needs the harder ones too.", "clean_boundary": {"method": "r²SCAN", "crystal": "fcc", "sigma": 3, "disorientation_deg": 60.0, "energy_J_m2": 0.024, "excess_volume_A": -0.0, "work_of_separation_J_m2": 3.15, "roomiest_hole_radius_A": 1.79, "roomiest_hole_radius_in_the_bulk_A": 1.79, "repeat_in_coincidence_cells": 1, "found_by": "A search of 3,379 trials on interatomic potentials, ranked by the learned PET-MAD, varied the grains' slide, the boundary's number of atoms and its repeat, at the crystal's composition. r²SCAN relaxed the lowest candidates, and this is the lowest of those that ended soundly, or the simplest that ties with it."}, "in_the_perfect_crystal": [{"defect": "C on a site", "searched": {"PET-MAD": {"starts": 5, "forms": 1}, "r²SCAN": {"forms": 1}}, "forms": [{"form": "A", "C": {"neighbours_A": {"Cu": [1.89, 1.89, 1.89, 1.89, 2.04]}, "next_atom_beyond_those_A": 2.96, "Voronoi_volume_A3": 9.7, "from_the_nearest_Cu_site_A": 1.55, "Bader_charge_e": -0.89}, "over_the_lowest_form_eV": {"r²SCAN": 0.0}}], "lowest_form_over_the_lowest_state_of_C_here_eV": {"r²SCAN": 1.0, "PBEsol": 1.09, "RPBE": 0.93}}, {"defect": "C as an interstitial", "searched": {"PET-MAD": {"starts": 19, "forms": 1, "paths": 3}, "r²SCAN": {"forms": 1, "paths": 1}}, "forms": [{"form": "A", "C": {"neighbours_A": {"Cu": [1.9, 1.91, 1.91, 1.91, 1.91, 1.91]}, "next_atom_beyond_those_A": 3.13, "Voronoi_volume_A3": 6.9, "Bader_charge_e": -1.01}, "over_the_lowest_form_eV": {"r²SCAN": 0.0}}], "lowest_form_over_the_lowest_state_of_C_here_eV": {"r²SCAN": 0.0, "PBEsol": 0.0, "RPBE": 0.0}, "main_hops": [{"hop": 1, "between_forms": ["A", "A"], "atoms_that_move_A": [["C", 2.53]], "C_at_the_top": {"neighbours_A": {"Cu": [1.78, 1.78, 2.07, 2.07, 2.08, 2.08]}, "next_atom_beyond_those_A": 2.88, "Voronoi_volume_A3": 7.6, "Bader_charge_e": -0.94}, "top_over_its_two_ends_eV": {"r²SCAN": [1.16, 1.16]}, "top_over_the_lowest_form_eV": {"r²SCAN": 1.16}}], "lowest_route_in_any_direction": {"hops_in_a_repeat": 1, "repeat_A": 2.53, "highest_hop": 1, "migration_barrier_eV": {"r²SCAN": 1.16, "PBEsol": 1.2, "RPBE": 1.06}}}], "at_the_boundary": [{"defect": "C on a site", "searched": {"PET-MAD": {"starts": 15, "forms": 3}, "r²SCAN": {"forms": 3}}, "forms": [{"form": "A", "C": {"height_A": 0.92, "neighbours_A": {"Cu": [1.88, 1.88, 1.89, 1.89, 2.01]}, "next_atom_beyond_those_A": 2.98, "Voronoi_volume_A3": 9.7, "from_the_nearest_Cu_site_A": 1.59, "Bader_charge_e": -0.89}, "over_the_lowest_form_eV": {"r²SCAN": 0.0}}, {"form": "B", "C": {"height_A": 3.24, "neighbours_A": {"Cu": [1.88, 1.89, 1.89, 1.89, 2.04]}, "next_atom_beyond_those_A": 2.95, "Voronoi_volume_A3": 9.7, "from_the_nearest_Cu_site_A": 1.55, "Bader_charge_e": -0.89}, "over_the_lowest_form_eV": {"r²SCAN": 0.04}}], "lowest_form_over_the_lowest_state_of_C_here_eV": {"r²SCAN": 1.05, "PBEsol": 1.14, "RPBE": 0.96}}, {"defect": "C as an interstitial", "searched": {"PET-MAD": {"starts": 32, "forms": 3, "paths": 14}, "r²SCAN": {"forms": 2, "paths": 1, "further_tops_looked_at": 1}}, "forms": [{"form": "A", "C": {"height_A": 1.02, "neighbours_A": {"Cu": [1.91, 1.91, 1.91, 1.91, 1.91, 1.91]}, "next_atom_beyond_those_A": 3.12, "Voronoi_volume_A3": 6.9, "Bader_charge_e": -1.01}, "over_the_lowest_form_eV": {"r²SCAN": 0.0}}, {"form": "B", "C": {"height_A": 3.08, "neighbours_A": {"Cu": [1.9, 1.9, 1.9, 1.91, 1.91, 1.91]}, "next_atom_beyond_those_A": 3.12, "Voronoi_volume_A3": 6.9, "Bader_charge_e": -1.01}, "over_the_lowest_form_eV": {"r²SCAN": 0.1}}], "lowest_form_over_the_lowest_state_of_C_here_eV": {"r²SCAN": 0.0, "PBEsol": 0.0, "RPBE": 0.0}, "main_hops": [{"hop": 1, "between_forms": ["A", "A"], "atoms_that_move_A": [["C", 2.54]], "C_at_the_top": {"height_A": 1.02, "neighbours_A": {"Cu": [1.8, 1.8, 2.04, 2.04, 2.05, 2.05]}, "next_atom_beyond_those_A": 2.89, "Voronoi_volume_A3": 7.6, "Bader_charge_e": -0.96}, "top_over_its_two_ends_eV": {"r²SCAN": [0.97, 0.97]}, "top_over_the_lowest_form_eV": {"r²SCAN": 0.97}}], "lowest_route_along_[1-10]": {"hops_in_a_repeat": 1, "repeat_A": {"[1-10]": 2.53, "[11-2]": 0.0}, "highest_hop": 1, "migration_barrier_eV": {"r²SCAN": 0.97, "PBEsol": 1.01, "RPBE": 0.9}}, "lowest_route_along_[11-2]": {"hops_in_a_repeat": 1, "repeat_A": {"[1-10]": 1.26, "[11-2]": 2.19}, "highest_hop": 1, "migration_barrier_eV": {"r²SCAN": 0.97, "PBEsol": 1.01, "RPBE": 0.9}}}], "result": {"in the perfect crystal": {"carried_in_r²SCAN_by": "C as an interstitial", "activation_energy_eV": {"r²SCAN": 1.16, "PBEsol": 1.2, "RPBE": 1.06}}, "along [1-10]": {"carried_in_r²SCAN_by": "C as an interstitial", "activation_energy_eV": {"r²SCAN": 0.97, "PBEsol": 1.01, "RPBE": 0.9}}, "along [11-2]": {"carried_in_r²SCAN_by": "C as an interstitial", "activation_energy_eV": {"r²SCAN": 0.97, "PBEsol": 1.01, "RPBE": 0.9}}, "segregation_energy_eV_negative_if_bound": {"r²SCAN": -0.04, "PBEsol": -0.04, "RPBE": -0.03}, "easiest_top_over_the_lowest_state_in_the_perfect_crystal_eV": {"r²SCAN": 0.93, "PBEsol": 0.97, "RPBE": 0.87}, "easiest_direction_less_the_perfect_crystal_eV": {"r²SCAN": -0.19, "PBEsol": -0.19, "RPBE": -0.16}, "with_the_segregation_energy_counted": {"about": "That difference plus the segregation energy is the change in the activation energy of the flux of C, while it's dilute and in equilibrium with the perfect crystal. A strongly bound one soon fills its sites, and then gains less."}, "log10_rates": {"about": "The common logarithm of (kT/h) exp(−E/kT), per second, with that activation energy as E. The prefactor is assumed, and entropies and correlation are left out, so it may be off by a few powers of ten.", "at_100_C": {"easiest direction": {"r²SCAN": -0.2, "PBEsol": -0.8, "RPBE": 0.7, "spread": 1.5}, "perfect crystal": {"r²SCAN": -2.8, "PBEsol": -3.3, "RPBE": -1.4, "spread": 1.9}}, "at_400_C": {"easiest direction": {"r²SCAN": 5.9, "PBEsol": 5.6, "RPBE": 6.4, "spread": 0.8}, "perfect crystal": {"r²SCAN": 4.5, "PBEsol": 4.2, "RPBE": 5.2, "spread": 1.0}}}}, "structures": {"of": "C as an interstitial, at the boundary, relaxed in r²SCAN", "cell_A": [[7.5851, -4.3793, 0.0], [7.5851, 4.3793, 0.0], [0.0, 0.0, 24.7719]], "boundary_at_z_A": 12.39, "symbols": "Cu Cu Cu Cu Cu Cu Cu Cu Cu Cu Cu Cu Cu Cu Cu Cu Cu Cu Cu Cu Cu Cu Cu Cu Cu Cu Cu Cu Cu Cu Cu Cu Cu Cu Cu Cu Cu Cu Cu Cu Cu Cu Cu Cu Cu Cu Cu Cu Cu Cu Cu Cu Cu Cu Cu Cu Cu Cu Cu Cu Cu Cu Cu Cu Cu Cu Cu Cu Cu Cu Cu Cu Cu Cu Cu Cu Cu Cu Cu Cu Cu Cu Cu Cu Cu Cu Cu Cu Cu Cu Cu Cu Cu Cu Cu Cu Cu Cu Cu Cu Cu Cu Cu Cu Cu Cu Cu Cu Cu Cu Cu Cu Cu Cu Cu Cu Cu Cu Cu Cu Cu Cu Cu Cu Cu Cu Cu Cu Cu Cu Cu Cu Cu Cu Cu Cu Cu Cu Cu Cu Cu Cu Cu Cu C", "lowest_form_A": [[1.26, 0.0, 0.0], [3.79, -0.0, 0.0], [5.06, 2.19, 0.0], [5.06, -2.19, 0.0], [6.32, -0.0, 0.0], [7.58, 2.19, 0.0], [7.58, -2.19, 0.0], [8.85, 0.0, 0.0], [10.11, 2.19, 0.0], [10.11, -2.19, 0.0], [11.38, -0.0, 0.0], [13.91, -0.0, 0.0], [1.26, 1.46, 2.06], [2.52, 0.73, 4.11], [1.25, 0.0, 6.17], [1.24, 1.47, 8.22], [2.52, 0.82, 10.25], [1.18, 0.05, 12.48], [2.52, 0.74, 14.51], [1.25, 1.46, 16.55], [1.26, 0.0, 18.61], [2.52, 0.73, 20.66], [1.26, 1.46, 22.71], [3.79, 1.46, 2.06], [5.06, 0.73, 4.12], [3.79, 0.0, 6.17], [3.8, 1.47, 8.22], [5.07, 0.75, 10.31], [3.86, 0.05, 12.48], [5.07, 0.75, 14.49], [3.79, 1.46, 16.55], [3.79, 0.0, 18.61], [5.06, 0.73, 20.66], [3.79, 1.46, 22.71], [5.06, 3.65, 2.06], [6.32, 2.92, 4.12], [5.06, 2.2, 6.18], [5.05, 3.65, 8.24], [6.29, 2.92, 10.31], [5.06, 2.21, 12.4], [6.32, 2.94, 14.47], [5.05, 3.65, 16.53], [5.05, 2.19, 18.6], [6.32, 2.92, 20.66], [5.06, 3.65, 22.71], [5.06, -0.73, 2.06], [6.32, -1.46, 4.12], [5.05, -2.18, 6.17], [5.07, -0.72, 8.22], [6.33, -1.46, 10.31], [5.06, -2.19, 12.4], [6.3, -1.44, 14.47], [5.05, -0.72, 16.55], [5.05, -2.19, 18.6], [6.32, -1.46, 20.65], [5.06, -0.73, 22.71], [6.32, 1.46, 2.06], [7.58, 0.73, 4.12], [6.32, 0.01, 6.18], [6.32, 1.47, 8.24], [7.56, 0.72, 10.31], [6.33, 0.01, 12.4], [7.59, 0.74, 14.47], [6.32, 1.47, 16.54], [6.32, 0.0, 18.6], [7.58, 0.73, 20.65], [6.32, 1.46, 22.71], [7.58, 3.65, 2.06], [8.85, 2.92, 4.11], [7.58, 2.19, 6.17], [7.56, 3.66, 8.22], [8.76, 2.88, 10.25], [7.56, 2.19, 12.4], [8.84, 2.92, 14.51], [7.58, 3.66, 16.55], [7.58, 2.19, 18.6], [8.85, 2.92, 20.66], [7.58, 3.65, 22.71], [7.58, -0.73, 2.06], [8.84, -1.46, 4.12], [7.57, -2.18, 6.18], [7.58, -0.73, 8.24], [8.83, -1.44, 10.31], [7.56, -2.17, 12.4], [8.84, -1.47, 14.47], [7.58, -0.73, 16.53], [7.58, -2.19, 18.6], [8.85, -1.46, 20.66], [7.58, -0.73, 22.71], [8.85, 1.46, 2.06], [10.11, 0.73, 4.12], [8.85, -0.0, 6.18], [8.84, 1.45, 8.22], [10.1, 0.71, 10.31], [8.83, -0.01, 12.4], [10.11, 0.71, 14.49], [8.85, 1.46, 16.55], [8.84, 0.0, 18.6], [10.11, 0.73, 20.66], [8.85, 1.46, 22.71], [10.11, 3.65, 2.06], [11.37, 2.92, 4.11], [10.11, 2.19, 6.17], [10.1, 3.65, 8.2], [11.44, 2.88, 10.25], [10.1, 2.11, 12.48], [11.38, 2.92, 14.51], [10.11, 3.65, 16.56], [10.11, 2.19, 18.61], [11.38, 2.92, 20.66], [10.11, 3.65, 22.71], [10.11, -0.73, 2.06], [11.38, -1.46, 4.12], [10.11, -2.19, 6.17], [10.1, -0.74, 8.24], [11.37, -1.44, 10.31], [10.1, -2.16, 12.4], [11.38, -1.47, 14.47], [10.11, -0.74, 16.54], [10.11, -2.19, 18.6], [11.37, -1.46, 20.65], [10.11, -0.73, 22.71], [11.38, 1.46, 2.06], [12.63, 0.73, 4.12], [11.37, -0.0, 6.18], [11.37, 1.45, 8.22], [12.64, 0.72, 10.31], [11.37, -0.01, 12.4], [12.62, 0.74, 14.47], [11.37, 1.46, 16.55], [11.37, 0.0, 18.6], [12.64, 0.73, 20.65], [11.38, 1.46, 22.71], [13.9, 1.46, 2.06], [15.16, 0.73, 4.12], [13.89, 0.01, 6.18], [13.89, 1.47, 8.24], [15.14, 0.75, 10.31], [13.88, 0.01, 12.4], [15.14, 0.75, 14.49], [13.89, 1.47, 16.54], [13.9, 0.0, 18.6], [15.16, 0.73, 20.66], [13.9, 1.46, 22.71], [2.52, -0.72, 11.36]], "top_of_the_easiest_route_A": [[1.26, 0.0, 0.0], [3.79, 0.0, 0.0], [5.06, 2.19, 0.0], [5.06, -2.19, 0.0], [6.32, 0.0, 0.0], [7.58, 2.19, 0.0], [7.58, -2.19, 0.0], [8.85, 0.0, 0.0], [10.11, 2.19, 0.0], [10.11, -2.19, 0.0], [11.38, 0.0, 0.0], [13.91, 0.0, 0.0], [1.26, 1.43, 2.06], [2.52, 0.67, 4.11], [1.24, -0.07, 6.16], [1.26, 1.36, 8.27], [2.54, 0.6, 10.38], [1.23, 0.17, 12.46], [2.44, 0.92, 14.63], [1.22, 1.6, 16.6], [1.26, 0.09, 18.62], [2.52, 0.79, 20.67], [1.26, 1.49, 22.72], [3.79, 1.42, 2.05], [5.06, 0.67, 4.11], [3.78, -0.08, 6.14], [3.78, 1.35, 8.25], [5.02, 0.61, 10.38], [3.77, 0.43, 12.78], [5.12, 0.92, 14.62], [3.78, 1.59, 16.6], [3.79, 0.09, 18.63], [5.05, 0.8, 20.67], [3.79, 1.49, 22.72], [5.05, 3.62, 2.06], [6.31, 2.86, 4.12], [5.05, 2.09, 6.18], [5.05, 3.52, 8.23], [6.31, 2.83, 10.31], [5.09, 2.4, 12.42], [6.34, 3.07, 14.48], [5.05, 3.76, 16.52], [5.06, 2.29, 18.62], [6.32, 2.98, 20.66], [5.05, 3.68, 22.71], [5.06, -0.76, 2.06], [6.32, -1.51, 4.11], [5.06, -2.27, 6.13], [5.07, -0.81, 8.16], [6.33, -1.54, 10.27], [5.01, -2.01, 12.34], [6.29, -1.32, 14.48], [5.05, -0.62, 16.58], [5.04, -2.11, 18.61], [6.31, -1.4, 20.67], [5.05, -0.7, 22.72], [6.32, 1.43, 2.06], [7.59, 0.68, 4.12], [6.33, -0.07, 6.16], [6.31, 1.36, 8.27], [7.56, 0.66, 10.33], [6.32, 0.17, 12.46], [7.6, 0.88, 14.5], [6.35, 1.6, 16.6], [6.31, 0.1, 18.62], [7.58, 0.79, 20.66], [6.32, 1.49, 22.72], [7.58, 3.62, 2.06], [8.84, 2.87, 4.11], [7.58, 2.12, 6.19], [7.56, 3.57, 8.24], [8.81, 2.84, 10.27], [7.6, 2.34, 12.4], [8.86, 3.06, 14.48], [7.59, 3.78, 16.54], [7.6, 2.29, 18.62], [8.85, 2.98, 20.67], [7.58, 3.68, 22.72], [7.59, -0.76, 2.06], [8.85, -1.51, 4.12], [7.58, -2.26, 6.19], [7.59, -0.81, 8.24], [8.83, -1.55, 10.31], [7.54, -2.04, 12.4], [8.8, -1.3, 14.49], [7.56, -0.6, 16.55], [7.56, -2.09, 18.62], [8.84, -1.4, 20.66], [7.58, -0.7, 22.72], [8.85, 1.43, 2.06], [10.11, 0.67, 4.1], [8.85, -0.08, 6.18], [8.85, 1.37, 8.24], [10.07, 0.59, 10.28], [8.83, 0.17, 12.4], [10.11, 0.87, 14.44], [8.86, 1.58, 16.54], [8.84, 0.09, 18.59], [10.11, 0.79, 20.66], [8.85, 1.49, 22.71], [10.11, 3.62, 2.06], [11.37, 2.87, 4.09], [10.1, 2.11, 6.13], [10.07, 3.57, 8.16], [11.36, 2.58, 9.94], [10.13, 2.38, 12.33], [11.36, 3.06, 14.53], [10.11, 3.76, 16.58], [10.11, 2.27, 18.61], [11.37, 2.98, 20.66], [10.11, 3.68, 22.72], [10.11, -0.76, 2.06], [11.37, -1.54, 4.1], [10.1, -2.28, 6.18], [10.1, -0.86, 8.23], [11.36, -1.55, 10.32], [10.04, -1.98, 12.42], [11.36, -1.34, 14.46], [10.1, -0.62, 16.52], [10.1, -2.09, 18.62], [11.37, -1.4, 20.66], [10.11, -0.7, 22.72], [11.38, 1.43, 2.05], [12.64, 0.67, 4.1], [11.37, -0.13, 6.11], [11.37, 1.26, 8.07], [12.66, 0.58, 10.28], [11.36, 0.14, 12.38], [12.62, 0.87, 14.44], [11.37, 1.56, 16.53], [11.37, 0.08, 18.59], [12.63, 0.79, 20.66], [11.37, 1.49, 22.71], [13.9, 1.44, 2.06], [15.16, 0.68, 4.12], [13.88, -0.08, 6.18], [13.88, 1.37, 8.23], [15.17, 0.66, 10.32], [13.89, 0.17, 12.4], [15.13, 0.88, 14.5], [13.88, 1.58, 16.54], [13.9, 0.09, 18.59], [15.16, 0.79, 20.66], [13.9, 1.49, 22.71], [3.79, -0.69, 11.37]]}, "run_times": ["search for forms and paths on the learned potential PET-MAD, 9 runs (108 to 145 atoms): 2 to 241 s each on 8 vCPUs (AMD EPYC, Intel Xeon).", "search for forms and paths on the learned potential PET-MAD (145 atoms): 446 s on 16 vCPUs (AMD EPYC).", "r²SCAN relaxations of forms, paths and saddles in the DFT code, 8 runs (108 to 145 atoms): 204 to 756 s each on 8 vCPUs (AMD EPYC, Intel Xeon).", "r²SCAN single point, with a search for lower electronic states, in the DFT code, 8 runs (108 to 145 atoms): 36 to 53 s each on one H100.", "PBEsol stresses of the perfect crystal, for its lattice, in the DFT code (1 atoms): 4 s on 16 vCPUs (AMD EPYC).", "PBEsol single point, with a search for lower electronic states, in the DFT code, 3 runs (144 atoms): 557 to 842 s each on 16 vCPUs (AMD EPYC, Intel Xeon).", "RPBE stresses of the perfect crystal, for its lattice, in the DFT code (1 atoms): 5 s on 16 vCPUs (AMD EPYC).", "RPBE single point, with a search for lower electronic states, in the DFT code, 3 runs (144 atoms): 455 to 486 s each on 16 vCPUs (AMD EPYC).", "PBEsol single point, with a search for lower electronic states, in the DFT code, 2 runs (145 atoms): 25 s each on one H100.", "RPBE single point, with a search for lower electronic states, in the DFT code, 2 runs (145 atoms): 26 to 34 s each on one H100.", "r²SCAN single point, with a search for lower electronic states, in the DFT code, 2 runs (108 to 144 atoms): 371 to 880 s each on 16 vCPUs (AMD EPYC).", "PBEsol single point, with a search for lower electronic states, in the DFT code, 4 runs (108 to 109 atoms): 364 to 705 s each on 8 vCPUs (AMD EPYC, AMD EPYC 9755, Intel Xeon).", "RPBE single point, with a search for lower electronic states, in the DFT code, 4 runs (108 to 109 atoms): 389 to 786 s each on 8 vCPUs (AMD EPYC, AMD EPYC 9755)."]}